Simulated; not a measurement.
{"title": "Na dissolved in V₂AlC", "series": ["Guests in V₂AlC, between the sites", "Guests in V₂AlC, on the Al site", "Guests in V₂AlC, on the V site", "Na in conducting carbides, between the sites", "Na in conducting carbides, on a metal's site"], "method": "Plane-wave PAW DFT in our DFT code, in a neutral periodic cell of the ideal crystal, of fixed size, at 0 K, with no zero-point energy or spin–orbit coupling. The learned potential PET-OMat-S 1.0 proposed starting structures, and gives none of the values. r²SCAN relaxed them with quicker settings: a 2×2×2 k-mesh, a smearing of 0.2 eV, coarser grids, larger cores for a host's late metals, and plane waves that fade out around 390 eV. r²SCAN's energies are single points at those structures, on a 6×6×5 mesh (interpolated from a coarser one) with that cutoff at 390 eV and a search for lower electronic and magnetic states, and are extrapolated from a smearing of 0.1 eV to none. PBEsol, RPBE and optB86b-vdW gave single points on the coarse mesh, with spin only where r²SCAN has moments and with those structures stretched to each one's own lattice, and take r²SCAN's correction for the mesh.", "definitions": "A solution energy is that of putting one guest atom in the crystal, and is positive where that costs energy. The guest comes from body-centred cubic Na. A removed host atom joins its own pure element (body-centred cubic V; face-centred cubic Al; diamond), so energies for different sites aren't for one equilibrium. A relaxation volume is by how much the defect would swell the crystal at a fixed shape (which the bulk modulus also assumes), from the cell's pressure. The strain energy is roughly what that swelling would take off the solution energy, and hasn't been taken off.", "known_errors": "These solution energies haven't been checked against measurements. In tests, a final mesh 1.6 times as dense moved 9 solution energies by 0.03 eV on average (0.9% of their size, and 0.06 eV at most). Cells of twice the size moved 15 solution energies by 0.05 eV on average (1.4% of their size, and 0.19 eV at most). VASP in our DFT code's place moved 9 solution energies by 0.01 eV on average (0.3% of their size, and 0.03 eV at most).", "host": {"name": "V₂AlC", "structure": "layered MAX phase", "space_group": "P6_3/mmc (194)", "r²SCAN lattice constants, Å": [2.886, 2.886, 13.119], "r²SCAN bulk modulus, GPa": 185, "supercell": "128 sites, at least 11.54 Å from their images", "formation energy, eV per atom": {"r²SCAN": -0.62, "PBEsol": -0.58, "RPBE": -0.56, "optB86b-vdW": -0.57}}, "sites": {"on the V site": {"solution energy, eV": {"against pure V": {"r²SCAN": 4.09, "PBEsol": 4.31, "RPBE": 4.1, "optB86b-vdW": 4.06}}, "agreement": "r²SCAN, PBEsol, RPBE and optB86b-vdW put it from 4.06 to 4.31 eV, a spread of 6% of r²SCAN's value.", "in r²SCAN": {"guest's nearest atoms' distances, Å": {"C": [2.24, 2.24, 2.24], "Al": [2.66, 2.66, 2.66], "V": [2.91, 2.91, 2.91, 2.91, 2.91, 2.91]}, "guest's moment, μB": 0.0, "relaxation volume, Å³": 8.0, "those distances in the perfect crystal, Å": {"C": [2.01, 2.01, 2.01]}, "guest's distance from the site, Å": 0.24, "largest move of a host atom, Å": 0.12, "strain energy of the fixed cell, eV": 0.02, "atoms around the guest (x y z from it, Å)": "C -1.51 0.87 -1.41; C 0.00 -1.74 -1.41; C 1.51 0.87 -1.41; Al 0.00 1.76 1.99; Al 1.53 -0.88 1.99; Al -1.53 -0.88 1.99; V 1.47 2.50 -0.28; V 2.90 0.02 -0.28; V -2.90 0.02 -0.27; V -1.47 2.50 -0.27; V -1.43 -2.52 -0.27; V 1.43 -2.52 -0.27; V -1.42 -0.82 -2.47; V 0.00 1.64 -2.47; V 1.42 -0.82 -2.47"}}, "on the Al site": {"solution energy, eV": {"against pure Al": {"r²SCAN": 3.16, "PBEsol": 3.1, "RPBE": 3.02, "optB86b-vdW": 3.0}}, "agreement": "r²SCAN, PBEsol, RPBE and optB86b-vdW put it from 3.00 to 3.16 eV, a spread of 5% of r²SCAN's value.", "in r²SCAN": {"guest's nearest atoms' distances, Å": {"V": [2.78, 2.78, 2.79, 2.79, 2.79, 2.79], "Al": [2.89, 2.89, 2.89, 2.89, 2.89, 2.89]}, "guest's moment, μB": 0.0, "relaxation volume, Å³": 6.6, "those distances in the perfect crystal, Å": {"V": [2.72, 2.72, 2.72, 2.72, 2.72, 2.72], "Al": [2.89, 2.89, 2.89, 2.89, 2.89, 2.89]}, "guest's distance from the site, Å": 0.0, "largest move of a host atom, Å": 0.06, "strain energy of the fixed cell, eV": 0.02, "atoms around the guest (x y z from it, Å)": "V 1.48 0.85 2.20; V 1.48 0.85 -2.20; V 0.00 -1.71 -2.20; V 0.00 -1.71 2.20; V -1.48 0.85 -2.20; V -1.48 0.85 2.20; Al 2.89 0.02 0.00; Al 1.46 2.50 0.00; Al 1.43 -2.51 0.00; Al -2.89 0.02 0.00; Al -1.46 2.50 0.00; Al -1.43 -2.51 0.00"}}, "added, as an interstitial": {"solution energy, eV": {"r²SCAN": 6.41, "PBEsol": 6.31, "RPBE": 6.11, "optB86b-vdW": 6.09}, "agreement": "r²SCAN, PBEsol, RPBE and optB86b-vdW put it from 6.09 to 6.41 eV, a spread of 5% of r²SCAN's value.", "in r²SCAN": {"form": "The guest lies off the sites, 0.74 Å from the nearest. Empty or shared site: Al (0.7 Å from the guest). An atom of Al lies off the sites, 2.19 Å from the guest.", "guest's nearest atoms' distances, Å": {"Al": [2.19, 2.48, 2.5], "V": [2.48, 2.48]}, "guest's moment, μB": 0.0, "relaxation volume, Å³": 19.4, "atoms around the guest (x y z from it, Å)": "Al 1.88 -1.12 0.00; V -0.89 0.48 2.26; V -0.89 0.48 -2.26; Al -0.92 2.30 0.00; Al -2.46 -0.40 0.00; Al 2.07 2.11 0.00; Al -0.82 -2.88 0.00; V 2.11 0.44 2.16; V 2.11 0.44 -2.16; V 0.65 -2.09 2.16; V 0.65 -2.09 -2.16", "strain energy of the fixed cell, eV": 0.14}}}, "run_times": ["r²SCAN relaxation of the perfect supercell, in our DFT code (128 atoms): 65 s on 16 vCPUs (AMD EPYC).", "r²SCAN single points at the full cutoff, on the fine mesh with a search for lower electronic states, and on the coarse mesh, in our DFT code (128 atoms): 1,558 s on 16 vCPUs (AMD EPYC).", "single points in PBEsol, RPBE, optB86b-vdW, in our DFT code (128 atoms): 207 s on 8 vCPUs (AMD EPYC).", "relaxations of a reference crystal or molecule in each functional, in our DFT code, 10 runs (1 to 8 atoms): 4 to 51 s each on 8 vCPUs (AMD EPYC, Intel Xeon).", "a search for single sites' forms with the learned potential PET-OMat-S 1.0, which only proposes structures, 2 runs (128 atoms): 65 to 78 s each on 4 vCPUs (AMD EPYC).", "r²SCAN relaxations of one site, in our DFT code, 2 runs (128 atoms): 72 to 85 s each on 8 vCPUs (AMD EPYC 9755).", "r²SCAN single points at the full cutoff, on the fine mesh with a search for lower electronic states, and on the coarse mesh, in our DFT code, 10 runs (128 to 129 atoms): 39 to 112 s each on one H100.", "single points in PBEsol, RPBE, optB86b-vdW, in our DFT code, 3 runs (128 to 129 atoms): 10 to 121 s each on one H100.", "a search for forms and paths with the learned potential PET-OMat-S 1.0, which only proposes structures (129 atoms): 2,203 s on 8 vCPUs (AMD EPYC).", "a stretch of the search for the lowest path, which is many r²SCAN relaxations and elastic bands, in our DFT code (129 atoms): 341 s on one H100."]}